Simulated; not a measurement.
{"series": "Ordered monolayers: R = 1H,1H,2H,2H-perfluorohexyl; R–PO(OH)₂ → RPO₃H* + H*", "what_changes": "the face", "about": "These values are gathered from the members' own records, and the series may have further members that aren't given here. A pair of members is compared in the methods that have both. The methods disagree on it if two put it in opposite orders, each by more than any stated margin, and it's otherwise too close to tell if one is within that margin. Signs are counted likewise. A percentage is null where the mean size is within the margin. Agreement between methods doesn't show that they're right.", "quantities": [{"quantity": "the energy of the equation, per molecule, in eV", "methods_and_checks": ["Plane-wave PAW DFT in VASP 6.6.1, at 0 K with no vibrations. rev-vdW-DF2 relaxed the structures, and r²SCAN+rVV10, optB88-vdW and BEEF-vdW are single points on those. Each member's value is that of its density nearest to close packing, of up to three, leaving out any so crowded that a sparser layer is over 0.1 eV lower per molecule and lower even per area, and if possible any with an unbound molecule. Its note gives that density, which also moves its values. These calculations missed our marks against measured monolayers, as their changes of work function are off by 69 to 87%, mostly too negative, and their energies are unchecked. A second, harder search of 55 random layers found a packing over 0.1 eV lower for 3 of them, by up to 0.3 eV (16%). It moved their changes of work function, which depend strongly on the packing, by about 0.14 eV (12%) on average, and by up to 1.6 eV."], "members": [{"member": "bare AlN(10-10)", "note": "At 3.24 molecules per nm². Protons moved as it relaxed. In each cell the molecules have given 2 to the face, where by the equation they give 1. The values are of the relaxed structure.", "rev-vdW-DF2": -6.99, "r²SCAN+rVV10": -7.48, "optB88-vdW": -7.45, "BEEF-vdW": -6.82}, {"member": "bare Cu₂O(111)", "note": "At 3.23 molecules per nm². One of the face's Cu has moved by 1.5 Å under the layer, and the values include that change of the face.", "rev-vdW-DF2": -2.6, "r²SCAN+rVV10": -2.88, "optB88-vdW": -3.0, "BEEF-vdW": -2.45}, {"member": "bare GaN(10-10)", "note": "At 3.04 molecules per nm². Protons moved as it relaxed. In each cell the molecules have given 2 to the face, where by the equation they give 1. The values are of the relaxed structure.", "rev-vdW-DF2": -5.58, "r²SCAN+rVV10": -6.08, "optB88-vdW": -5.97, "BEEF-vdW": -5.33}, {"member": "bare anatase TiO₂(101)", "note": "At 3.45 molecules per nm².", "rev-vdW-DF2": -2.58, "r²SCAN+rVV10": -2.89, "optB88-vdW": -3.01, "BEEF-vdW": -2.21}, {"member": "bare monoclinic HfO₂(-111)", "note": "At 3.44 molecules per nm².", "rev-vdW-DF2": -3.58, "r²SCAN+rVV10": -4.0, "optB88-vdW": -3.99, "BEEF-vdW": -3.11}, {"member": "bare monoclinic HfO₂(001)", "note": "At 3.79 molecules per nm².", "rev-vdW-DF2": -3.82, "r²SCAN+rVV10": -4.28, "optB88-vdW": -4.27, "BEEF-vdW": -3.15}, {"member": "bare monoclinic WO₃(001)", "note": "At 3.69 molecules per nm². Protons moved as it relaxed. In each cell the molecules have given none to the face, where by the equation they give 2. The values are of the relaxed structure.", "rev-vdW-DF2": -2.4, "r²SCAN+rVV10": -2.6, "optB88-vdW": -2.8, "BEEF-vdW": -1.91}, {"member": "bare monoclinic ZrO₂(-111)", "note": "At 3.38 molecules per nm².", "rev-vdW-DF2": -3.39, "r²SCAN+rVV10": -3.8, "optB88-vdW": -3.82, "BEEF-vdW": -2.95}, {"member": "bare rutile SnO₂(110)", "note": "At 3.11 molecules per nm². A proton has passed between the cell's heads, which hold 0 and 2 acidic H, so the equation gives only their average form.", "rev-vdW-DF2": -3.59, "r²SCAN+rVV10": -4.17, "optB88-vdW": -4.01, "BEEF-vdW": -3.1}, {"member": "bare rutile TiO₂(110)", "note": "At 3.49 molecules per nm². Protons moved as it relaxed. In each cell the molecules have given 1 to the face, where by the equation they give 2. The values are of the relaxed structure.", "rev-vdW-DF2": -2.63, "r²SCAN+rVV10": -2.95, "optB88-vdW": -3.01, "BEEF-vdW": -2.09}, {"member": "bare wurtzite ZnO(10-10)", "note": "At 2.98 molecules per nm².", "rev-vdW-DF2": -3.75, "r²SCAN+rVV10": -4.11, "optB88-vdW": -4.15, "BEEF-vdW": -3.51}, {"member": "bare α-Al₂O₃(0001)", "note": "At 3.41 molecules per nm². Protons moved as it relaxed. In each cell the molecules have given 3 to the face, where by the equation they give 2. The values are of the relaxed structure. One of the face's Al has moved by 1.9 Å under the layer, and the values include that change of the face.", "rev-vdW-DF2": -3.99, "r²SCAN+rVV10": -4.33, "optB88-vdW": -4.44, "BEEF-vdW": -3.78}], "agreement": {"margin": 0.1, "all methods": {"on_each_member's_sign": {"agree": 12, "disagree": 0}, "on_each_pair's_order": {"agree": 57, "disagree": 1, "too_close_to_tell": 8}}, "r²SCAN+rVV10 against rev-vdW-DF2": {"on_each_member's_sign": {"agree": 12, "disagree": 0}, "on_each_pair's_order": {"agree": 59, "disagree": 0, "too_close_to_tell": 7}, "mean_difference": -0.389, "mean_absolute_difference_as_percent_of_the_mean_size": 10.4, "mean_absolute_difference_in_changes_between_members_as_percent_of_their_mean_size": 8.9}, "optB88-vdW against rev-vdW-DF2": {"on_each_member's_sign": {"agree": 12, "disagree": 0}, "on_each_pair's_order": {"agree": 61, "disagree": 0, "too_close_to_tell": 5}, "mean_difference": -0.418, "mean_absolute_difference_as_percent_of_the_mean_size": 11.2, "mean_absolute_difference_in_changes_between_members_as_percent_of_their_mean_size": 2.1}, "BEEF-vdW against rev-vdW-DF2": {"on_each_member's_sign": {"agree": 12, "disagree": 0}, "on_each_pair's_order": {"agree": 59, "disagree": 0, "too_close_to_tell": 7}, "mean_difference": 0.374, "mean_absolute_difference_as_percent_of_the_mean_size": 10.0, "mean_absolute_difference_in_changes_between_members_as_percent_of_their_mean_size": 13.8}}}, {"quantity": "the change of work function, in eV", "methods_and_checks": ["Plane-wave PAW DFT in VASP 6.6.1, at 0 K with no vibrations. rev-vdW-DF2 relaxed the structures, and r²SCAN+rVV10, optB88-vdW and BEEF-vdW are single points on those. Each member's value is that of its density nearest to close packing, of up to three, leaving out any so crowded that a sparser layer is over 0.1 eV lower per molecule and lower even per area, and if possible any with an unbound molecule. Its note gives that density, which also moves its values. These calculations missed our marks against measured monolayers, as their changes of work function are off by 69 to 87%, mostly too negative, and their energies are unchecked. A second, harder search of 55 random layers found a packing over 0.1 eV lower for 3 of them, by up to 0.3 eV (16%). It moved their changes of work function, which depend strongly on the packing, by about 0.14 eV (12%) on average, and by up to 1.6 eV."], "members": [{"member": "bare AlN(10-10)", "note": "At 3.24 molecules per nm². Protons moved as it relaxed. In each cell the molecules have given 2 to the face, where by the equation they give 1. The values are of the relaxed structure.", "rev-vdW-DF2": 2.59, "r²SCAN+rVV10": 2.73, "optB88-vdW": 2.62, "BEEF-vdW": 2.8}, {"member": "bare Cu₂O(111)", "note": "At 3.23 molecules per nm². One of the face's Cu has moved by 1.5 Å under the layer, and the values include that change of the face.", "rev-vdW-DF2": 0.72, "r²SCAN+rVV10": 0.75, "optB88-vdW": 0.74, "BEEF-vdW": 0.87}, {"member": "bare GaN(10-10)", "note": "At 3.04 molecules per nm². Protons moved as it relaxed. In each cell the molecules have given 2 to the face, where by the equation they give 1. The values are of the relaxed structure.", "rev-vdW-DF2": 2.29, "r²SCAN+rVV10": 2.44, "optB88-vdW": 2.33, "BEEF-vdW": 2.5}, {"member": "bare anatase TiO₂(101)", "note": "At 3.45 molecules per nm².", "rev-vdW-DF2": 0.44, "r²SCAN+rVV10": 0.51, "optB88-vdW": 0.46, "BEEF-vdW": 0.54}, {"member": "bare monoclinic HfO₂(-111)", "note": "At 3.44 molecules per nm².", "rev-vdW-DF2": 0.07, "r²SCAN+rVV10": 0.12, "optB88-vdW": 0.08, "BEEF-vdW": 0.18}, {"member": "bare monoclinic HfO₂(001)", "note": "At 3.79 molecules per nm².", "rev-vdW-DF2": -0.19, "r²SCAN+rVV10": -0.19, "optB88-vdW": -0.19, "BEEF-vdW": -0.13}, {"member": "bare monoclinic WO₃(001)", "note": "At 3.69 molecules per nm². Protons moved as it relaxed. In each cell the molecules have given none to the face, where by the equation they give 2. The values are of the relaxed structure.", "rev-vdW-DF2": -0.31, "r²SCAN+rVV10": -0.31, "optB88-vdW": -0.31, "BEEF-vdW": -0.29}, {"member": "bare monoclinic ZrO₂(-111)", "note": "At 3.38 molecules per nm².", "rev-vdW-DF2": 0.48, "r²SCAN+rVV10": 0.54, "optB88-vdW": 0.49, "BEEF-vdW": 0.58}, {"member": "bare rutile SnO₂(110)", "note": "At 3.11 molecules per nm². A proton has passed between the cell's heads, which hold 0 and 2 acidic H, so the equation gives only their average form.", "rev-vdW-DF2": 0.12, "r²SCAN+rVV10": 0.1, "optB88-vdW": 0.13, "BEEF-vdW": 0.2}, {"member": "bare rutile TiO₂(110)", "note": "At 3.49 molecules per nm². Protons moved as it relaxed. In each cell the molecules have given 1 to the face, where by the equation they give 2. The values are of the relaxed structure.", "rev-vdW-DF2": 0.1, "r²SCAN+rVV10": 0.09, "optB88-vdW": 0.11, "BEEF-vdW": 0.18}, {"member": "bare wurtzite ZnO(10-10)", "note": "At 2.98 molecules per nm².", "rev-vdW-DF2": 0.88, "r²SCAN+rVV10": 0.98, "optB88-vdW": 0.89, "BEEF-vdW": 1.01}, {"member": "bare α-Al₂O₃(0001)", "note": "At 3.41 molecules per nm². Protons moved as it relaxed. In each cell the molecules have given 3 to the face, where by the equation they give 2. The values are of the relaxed structure. One of the face's Al has moved by 1.9 Å under the layer, and the values include that change of the face.", "rev-vdW-DF2": 2.04, "r²SCAN+rVV10": 2.16, "optB88-vdW": 2.06, "BEEF-vdW": 2.16}], "agreement": {"margin": 0.3, "all methods": {"on_each_member's_sign": {"agree": 7, "disagree": 0, "too_close_to_tell": 5}, "on_each_pair's_order": {"agree": 53, "disagree": 0, "too_close_to_tell": 13}}, "r²SCAN+rVV10 against rev-vdW-DF2": {"on_each_member's_sign": {"agree": 8, "disagree": 0, "too_close_to_tell": 4}, "on_each_pair's_order": {"agree": 53, "disagree": 0, "too_close_to_tell": 13}, "mean_difference": 0.0575, "mean_absolute_difference_as_percent_of_the_mean_size": 7.3, "mean_absolute_difference_in_changes_between_members_as_percent_of_their_mean_size": 6.4}, "optB88-vdW against rev-vdW-DF2": {"on_each_member's_sign": {"agree": 8, "disagree": 0, "too_close_to_tell": 4}, "on_each_pair's_order": {"agree": 54, "disagree": 0, "too_close_to_tell": 12}, "mean_difference": 0.015, "mean_absolute_difference_as_percent_of_the_mean_size": 1.8, "mean_absolute_difference_in_changes_between_members_as_percent_of_their_mean_size": 1.2}, "BEEF-vdW against rev-vdW-DF2": {"on_each_member's_sign": {"agree": 7, "disagree": 0, "too_close_to_tell": 5}, "on_each_pair's_order": {"agree": 54, "disagree": 0, "too_close_to_tell": 12}, "mean_difference": 0.114, "mean_absolute_difference_as_percent_of_the_mean_size": 13.4, "mean_absolute_difference_in_changes_between_members_as_percent_of_their_mean_size": 5.8}}}]}